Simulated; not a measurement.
{"material": "amorphous Ge₁₈Se₆₅.₆S₁₆.₄", "family": "chalcogenide glasses", "design": {"Ge": 18, "As": 0, "Sb": 0, "Si": 0, "Ga": 0, "chalcogens": {"Se": 80, "S": 20}}, "nominal_atomic_percent": {"Ge": 18, "Se": 65.6, "S": 16.4}, "method": "One small cell of this glass, which a learned potential quenched from the melt. r²SCAN-D3 in the DFT code relaxed the atoms without spin, in a cell whose volume the potential had set, and HSE06 was run on the result. A gap lies between a cell's highest filled and lowest empty levels at Γ. The gap without tail states leaves about four orbitals per hundred atoms out of each band. The formation energy is from the elements' crystals, with no correction. The quench is many orders of magnitude faster than any real melt's, and the glass has no hydrogen or pores, so a deposited film may be denser or lighter. This composition may crystallise or unmix when it is really melted. In tests r²SCAN-D3 lowered the potential's resting cells by 20 to 75 meV/atom, so the potential's structures are approximate.", "check_against_measurements": "None of these values has been checked against measurements.", "atoms_in_the_cell": {"Ge": 15, "S": 13, "Se": 53}, "shows_crystalline_order": false, "formation_energy_ev_per_atom": -0.095, "r2scan_gap_ev": 1.472, "r2scan_gap_without_tail_states_ev": 1.891, "hse06_gap_ev": 2.106, "hse06_gap_without_tail_states_ev": 2.546, "relaxation": {"converged": true, "steps": 23, "energy_change_ev": -2.269, "largest_force_left_ev_per_angstrom": 0.041}, "structure_from_the_learned_potential": {"cubic_cell_side_angstrom": 13.712, "positions_angstrom": {"Ge": [[6.123, 8.942, 3.186], [9.311, 6.051, 12.259], [9.294, 5.289, 9.0], [11.162, 1.131, 0.839], [3.149, 5.354, 9.766], [10.934, 8.631, 6.908], [5.565, 10.007, 13.562], [8.589, 8.918, 0.737], [2.496, 12.794, 11.174], [2.339, 11.838, 4.842], [0.121, 9.385, 5.458], [0.834, 7.129, 11.405], [10.537, 0.143, 8.717], [2.419, 5.458, 0.453], [12.553, 13.642, 11.544]], "S": [[7.557, 10.853, 0.294], [0.714, 11.381, 6.299], [7.74, 7.075, 13.486], [4.378, 5.444, 13.057], [10.926, 6.084, 1.621], [2.999, 5.71, 2.611], [2.777, 7.441, 10.41], [11.654, 9.437, 4.959], [8.779, 13.521, 2.814], [4.024, 11.609, 0.221], [8.268, 4.074, 11.829], [7.473, 4.365, 9.949], [4.67, 5.859, 8.194]], "Se": [[7.389, 10.205, 10.412], [11.526, 2.889, 2.417], [10.478, 12.113, 3.012], [2.537, 0.827, 9.551], [1.076, 7.351, 0.033], [9.182, 13.424, 10.633], [5.663, 11.232, 3.718], [11.761, 8.11, 1.823], [5.372, 3.905, 7.491], [4.637, 3.998, 5.245], [4.016, 3.943, 11.494], [13.518, 5.043, 10.806], [1.299, 3.769, 5.022], [2.669, 0.468, 4.642], [11.017, 10.36, 8.552], [3.957, 13.617, 7.917], [1.697, 11.052, 2.71], [1.338, 8.836, 3.481], [8.464, 8.597, 3.09], [12.273, 6.735, 7.417], [6.129, 5.523, 4.248], [4.337, 10.792, 5.607], [11.004, 3.627, 9.063], [10.811, 9.315, 0.025], [10.749, 12.064, 11.761], [8.835, 0.574, 0.762], [5.495, 9.186, 11.325], [9.827, 7.204, 10.267], [11.907, 2.004, 12.487], [12.852, 0.302, 9.219], [2.965, 2.143, 1.359], [13.002, 8.898, 10.895], [6.452, 11.004, 8.414], [4.925, 8.223, 1.265], [1.034, 5.656, 3.601], [11.423, 5.488, 13.251], [1.643, 0.6, 2.51], [0.731, 12.88, 12.782], [0.446, 10.418, 9.527], [9.782, 2.144, 7.679], [2.664, 10.593, 10.304], [1.147, 4.387, 8.952], [12.134, 1.669, 4.336], [6.018, 13.253, 9.007], [5.268, 7.592, 4.973], [0.677, 7.686, 7.034], [10.139, 12.068, 7.179], [1.277, 3.384, 0.297], [4.561, 13.059, 12.39], [12.787, 3.448, 5.701], [8.625, 8.054, 6.812], [12.216, 12.839, 1.562], [8.872, 5.731, 6.706]]}}, "structure_relaxed_by_dft": {"cubic_cell_side_angstrom": 13.712, "positions_angstrom": {"Ge": [[5.92, 8.996, 3.168], [9.291, 5.975, 12.578], [9.346, 5.233, 9.209], [11.125, 1.355, 0.919], [3.169, 5.326, 9.821], [10.711, 8.788, 6.81], [5.335, 9.945, 13.358], [8.399, 8.831, 0.741], [2.424, 12.865, 10.87], [2.168, 11.905, 4.605], [13.541, 9.531, 5.239], [0.921, 6.945, 11.884], [10.576, 0.241, 8.589], [2.512, 4.626, 0.538], [12.502, 0.043, 11.53]], "S": [[7.339, 10.733, 0.211], [0.512, 11.491, 6.06], [7.584, 6.908, 13.653], [4.442, 4.931, 13.097], [11.078, 6.549, 1.932], [3.297, 4.686, 2.638], [2.838, 7.29, 10.818], [11.35, 9.573, 4.816], [8.757, 0.019, 2.757], [3.953, 11.674, 13.675], [8.508, 3.937, 12.016], [7.565, 4.32, 10.224], [4.617, 5.985, 8.245]], "Se": [[7.368, 10.278, 10.349], [11.777, 2.975, 2.537], [9.946, 11.974, 2.27], [2.675, 1.076, 9.434], [1.108, 6.532, 0.494], [9.234, 13.67, 10.539], [5.656, 11.234, 3.938], [11.963, 8.5, 1.403], [5.543, 4.068, 7.606], [5.077, 4.062, 5.301], [4.081, 3.68, 11.329], [13.693, 4.905, 11.039], [1.508, 3.864, 5.585], [2.687, 0.494, 4.65], [10.948, 10.545, 8.399], [3.965, 0.02, 7.792], [1.424, 11.19, 2.471], [1.119, 9.013, 3.306], [8.287, 8.641, 3.09], [12.0, 6.833, 7.169], [6.44, 5.694, 4.356], [4.023, 10.738, 5.543], [11.116, 3.649, 9.013], [10.5, 9.192, 13.417], [10.662, 12.255, 11.737], [8.75, 1.091, 0.821], [5.575, 9.007, 11.168], [10.033, 7.024, 10.575], [11.839, 2.111, 12.499], [12.865, 0.418, 9.227], [3.137, 1.289, 1.022], [13.689, 9.141, 12.035], [6.633, 11.21, 8.362], [4.633, 8.342, 1.264], [1.785, 5.571, 3.99], [11.234, 5.29, 0.144], [1.477, 1.199, 2.784], [0.734, 12.897, 12.573], [0.251, 10.085, 9.913], [9.935, 2.25, 7.5], [2.476, 10.763, 9.761], [1.031, 4.712, 8.942], [12.503, 1.501, 4.295], [6.203, 13.541, 8.48], [5.128, 7.626, 4.929], [0.403, 7.822, 6.782], [10.469, 12.319, 6.872], [1.557, 2.538, 13.576], [4.51, 13.028, 12.017], [12.966, 3.225, 5.806], [8.441, 8.103, 6.939], [12.036, 13.021, 1.805], [8.828, 5.807, 6.941]]}}, "run_times": ["a learned potential's quench at 0.5 K/ps in LAMMPS, 4 melts to a run, 4 runs (399 to 401 atoms): 5,614 to 5,779 s each on 4 vCPUs (AMD EPYC).", "a learned potential's quench of 6 small cells in LAMMPS (79 atoms): 238 s on 4 vCPUs (AMD EPYC).", "r²SCAN-D3 relaxation, 6 runs (78 to 81 atoms): 350 to 1,042 s each on 16 vCPUs (AMD EPYC, Intel Xeon).", "r²SCAN-D3 single point, 6 runs (78 to 81 atoms): 10 to 23 s each on 16 vCPUs (AMD EPYC, Intel Xeon).", "HSE06 single point, 6 runs (78 to 81 atoms): 39 to 70 s each on 16 vCPUs (AMD EPYC, Intel Xeon)."]}